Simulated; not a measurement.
{"formula": "AuInCl4", "space_group": "I-4", "property": "effective masses", "method": {"name": "r²SCAN+rVV10 without spin–orbit coupling or phonons, as the bare bands' conductivity masses, averaged over each edge's carriers at 300 K", "program": "The DFT code and BoltzTraP2 26.3.1", "known_error": "We have no test on bands as narrow as its holes', whose masses depend strongly on the functional, and whose real carriers often hop as small polarons, while in our tests the electrons' masses of 12 semiconductors were 8% off HSE06's."}, "notes": ["A carrier's mass is the harmonic mean over directions.", "The distance to the next band is the least at one k-point, among the states within 0.1 eV of the edge.", "Spin–orbit coupling on its heavy atoms can change the masses markedly.", "Coordinates of k are in the reciprocal axes of the conventional cell.", "The remaining notes are on the crystal's structure and ground state.", "In our tests on compounds of Rh, Ir, Pd, Pt or Au with oxygen or a halogen, the gap in r²SCAN+rVV10 was typically 30 to 50% narrower than HSE06's, which may itself be too wide.", "With spin–orbit coupling a gap in r²SCAN+rVV10 is usually too narrow, so it needn't be nearer the real one than the gap without."], "values": {"electron_mass_mₑ": 0.44, "electron_masses_by_direction_mₑ": {"in the ab plane": 0.43, "along c": 0.46}, "electron_density_of_states_mass_mₑ": 0.43, "effective_density_of_conduction_states_at_300_K_per_cm3": 7e+18, "conduction_bottom_at": "Γ", "distance_to_the_next_conduction_band_eV": 2.31, "hole_mass_mₑ": 5.8, "hole_masses_by_direction_mₑ": {"in the ab plane": 4.1, "along c": 42}, "hole_density_of_states_mass_mₑ": 10, "effective_density_of_valence_states_at_300_K_per_cm3": 8.4e+20, "valence_top_at": "zone-boundary point k = (0.5, 0.5, 0)", "distance_to_the_next_valence_band_eV": 0.0}, "structure": {"cell": {"a": 5.472, "c": 10.893}, "sites": [["Au", "2a", 0, 0, 0], ["In", "2c", 0, 0.5, 0.25], ["Cl", "8g", 0.281, 0.2703, 0.1285]], "relaxed_in": "r²SCAN+rVV10", "starting_structure": "a guess, made by putting other elements into a structure that a learned potential had relaxed, and scaling its cell"}, "ground_state": {"method": "r²SCAN+rVV10", "program": "dft", "energy_above_hull_meV_per_atom": 203, "magnetic_order": "none"}, "run_times": {"this_property": ["r²SCAN+rVV10 single point with band energies (6 atoms, 75 k-points, bands at 67 k-points): 15 s on 4 vCPUs (Intel Xeon).", "r²SCAN+rVV10 single point with band energies, 4 runs (6 atoms, 75 k-points): from 9 s to 21 s (both of those: bands at 320 k-points) on 16 vCPUs (Intel Xeon), summing to 54 s.", "BoltzTraP2, band interpolation and Boltzmann transport (6 atoms, 4 bands, 524 irreducible k-points): 6 s on 4 vCPUs (AMD EPYC).", "Together these used 16 vCPU-minutes."]}}